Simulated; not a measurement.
{"material": "P6₃/mcm Nb₅N₆(0001) on P6₃22 BaAl₂O₄(0001)", "family": "metals on semiconductors and insulators", "design": {"substrate": "BaAl2O4", "film": "Nb5N6", "fit": 1}, "method": "One abrupt interface between two stoichiometric slabs in vacuum, at 0 K, with the film strained to the substrate. Indices are on the axes of each space group's standard setting. Each crystal was relaxed beforehand in r²SCAN+rVV10 in VASP. The learned potential PET-MAD ranked its faces and endings, and with D3 chose the arrangement, and but for magnetic metals and some other magnets set the film's thinning and inner displacements and each slab's far face, which DFT holds as they are. r²SCAN+rVV10 in our DFT code (PAW, 480 eV, dipole correction) relaxed up to 6 Å on each side of the interface, and the same atoms of each slab alone, for up to three pairs of endings. The values are those of the pair with the highest work of separation less the cost of its two cuts, which is the potential's less what the bare slabs gain in DFT. Band edges are those of the unstrained bulk crystals in HSE06, plus any spin–orbit shift from r²SCAN in VASP, lined up by the atoms' potentials in each slab's middle, and followed to the interface along any field there.", "check_against_measurements": {"summary": "The barriers were compared with published measurements on 249 pairs, whatever face was measured and with a pair's two barriers related by its measured gap, and were 0.45 eV off for electrons and 0.53 for holes (root mean square), with the largest misses on wide gaps. Their differences between two substrates under one metal beat predicting none, though for electrons only narrowly without the gaps of over 5 eV, but those between two metals on one substrate didn't: they were 0.44 eV off against 0.38, though 70% of those measured at 0.2 eV or more had the right sign. The works were compared with those of 62 pairs, mostly from liquid drops on ceramics or glass and then raised by 28% (the median by which the solid metals' calculated surface energies exceed their liquids' measured surface tensions), and were 0.76 J/m² too high on average, most of all on nitrides, SiC and diamond, and their differences were worse than predicting none (1.04 against 0.54 J/m²). The dipole is unchecked. Where two metals' barriers were calculated to differ by 0.65 eV or more, the measured difference was typically a third of that, so a ranking of metals is the calculation's, and may not hold in real contacts. The 25 electron barriers that were calculated at 0.6 eV or less, with 1.5 eV or more for holes, were 0.5 eV too low on average. About a fifth of the library was added after this comparison: most of its magnets, ordered alloys and semimetals, every crystal of over 24 atoms, and those with Pr, Nd or a noble gas. Eleven electron barriers with those metals, seven of them Cr's, were then 0.77 eV off, or 0.43 without Cr on BN, which was 2.2 eV too low. Three more were stopped unfinished.", "properties": {"electron barrier": {"bar": "missed, with an error in a change of substrate of 0.63 eV, against a bar of 0.40 and 1.31 for predicting no change", "least_change_taken_as_resolved": "0.65 eV"}, "hole barrier": {"bar": "missed, with an error in a change of substrate of 0.80 eV, against a bar of 0.40 and 1.71 for predicting no change", "least_change_taken_as_resolved": "0.8 eV"}}, "failed": {"a barrier's change between two metals on one substrate": "an error of 0.44 eV, against a bar of 0.40 and 0.38 for predicting no change", "work of separation": "an error in a change of 1.04 J/m², against a bar of 0.45 and 0.54 for predicting no change"}}, "known_limit": "Against measurements of liquid metals on crystals with a gap, this method's works of separation did worse than predicting no change. They are those of ideal, clean faces, and can be many times the measured ones, above all on diamond, SiC and nitrides.", "warnings": ["Nothing tests how far the two crystals would react in time, or whether this interface could be grown. Other faces, endings or oxygen contents can give very different values."], "substrate": {"formula": "BaAl2O4", "space_group": "P6_322", "lattice_lengths_A": [5.183, 5.183, 8.867], "face": "(0001)", "cells_in_the_ending": 1, "outer_planes_before_relaxing": "Al, O₃ at 0.5 Å, Al at 1.0 Å, BaO at 2.7 Å", "on_the_relaxed_bare_face": "each element's outermost atom lies at a depth of 0.0 Å for Al, 0.2 Å for O and 2.4 Å for Ba", "hse06_gap_eV": 5.63, "r2scan_rvv10_gap_without_spin_orbit_coupling_eV": 4.43, "spin_orbit_coupling_included": true, "bare_ionisation_energy_eV": 7.17, "bare_electron_affinity_eV": 1.54}, "film": {"formula": "Nb5N6", "space_group": "P6_3/mcm", "lattice_lengths_A": [5.2, 5.2, 10.387], "face": "(0001)", "cells_in_the_ending": 1, "outer_planes_before_relaxing": "Nb, N₃ at 1.3 Å, Nb₃ at 2.6 Å (the cut goes through a plane of Nb₂, and leaves it partly filled, with Nb)", "on_the_relaxed_bare_face": "each element's outermost atom lies at a depth of 0.0 Å for Nb and 0.9 Å for N", "note": "The lattice lengths are the unstrained crystal's, and the bare levels the strained film's.", "bare_work_function_eV": 3.51}, "fit": "1 cell of Nb₅N₆(0001) on 1 of BaAl₂O₄(0001), with [2-1-10] along [11-20], in 23.3 Å² and 68 atoms; the film is strained by −0.3% and −0.3% in the plane and +0.4% along its normal", "values": {"electron_barrier_eV": 0.49, "hole_barrier_eV": 5.14, "work_of_separation_J_per_m2": 3.61, "shortest_distance_across_A": 2.12, "interface_dipole_eV": 1.48}, "standard_errors": {}, "definitions": {"electron_barrier_eV": "The substrate's conduction edge less the Fermi level.", "hole_barrier_eV": "The Fermi level less the substrate's valence edge.", "work_of_separation_J_per_m2": "The energy to part the interface into two relaxed slabs, with the film still strained.", "shortest_distance_across_A": "The shortest distance between an atom of the substrate and one of the film.", "interface_dipole_eV": "How far joining raises the film's levels against the substrate's, from where a common vacuum level puts them."}, "search": ["the learned potential PET-MAD, with D3's dispersion, relaxed 64 placings of 2 pairs of endings, and has a work of separation of 3.90 J/m² for this one", "BaAl₂O₄ ends, before relaxing and in one cell of its face, in Al, O₃ at 0.5 Å, Al at 1.0 Å, BaO at 2.7 Å", "Nb₅N₆ ends, before relaxing and in one cell of its face, in Nb, N₃ at 1.3 Å, Nb₃ at 2.6 Å (the cut goes through a plane of Nb₂, and leaves it partly filled, with Nb)"], "other_endings": ["in the same DFT with BaAl₂O₄ ending in BaO, Al at 1.7 Å, O₃ at 2.2 Å, Al at 2.7 Å, which ranks 1.50 J/m² behind: electron barrier 0.17 eV, hole barrier 5.46 eV, dipole +2.78 eV and work of separation 2.12 J/m², with a bare ionisation energy of 6.20 eV for BaAl₂O₄ and Nb–O nearest across (its joined cell's furthest atom, of Nb, moved 0.38 Å; less sure, for charge in r²SCAN's own bands)"], "bonding": "shortest distance across 2.12 Å (N–Al, the film's atom first); contacts within 1.17 times their covalent radii and 0.7 Å of both atoms' shortest: N–Al 12.9 per nm² at 2.12 Å, Nb–O 12.9 per nm² at 2.22 Å", "structure": {"cell_A": [[5.183, 0.0, 0.0], [-2.592, 4.489, 0.0], [0.0, 0.0, 50.4]], "symbols": "Ba O Al O O O Al Ba O Al O O O Al Ba O Al O O O Al Ba O Al O O O Al Ba O Al O O O Al Nb N N N Nb Nb Nb N N N Nb Nb N N N Nb Nb Nb N N N Nb Nb N N N Nb Nb Nb N N N Nb", "substrate_atoms": 35, "positions_from_the_learned_potential_A": [[2.59, 4.49, 7.3], [2.6, 1.5, 7.04], [2.59, 1.5, 8.77], [3.5, 2.91, 9.35], [0.91, 1.58, 9.34], [3.36, 0.01, 9.35], [-0.0, 2.99, 9.83], [5.18, 0.0, 11.57], [0.0, 2.99, 11.57], [-0.0, 2.99, 13.31], [1.82, 0.0, 13.79], [-0.91, 1.58, 13.79], [1.68, 2.91, 13.79], [2.59, 1.5, 14.26], [0.0, 0.0, 16.0], [2.59, 1.5, 16.0], [2.59, 1.5, 17.74], [-1.68, 2.91, 18.22], [0.91, 1.58, 18.22], [3.36, 0.0, 18.22], [-0.0, 2.99, 18.7], [0.0, 0.0, 20.44], [-0.0, 2.99, 20.44], [-0.0, 2.99, 22.18], [1.82, 0.0, 22.65], [-0.91, 1.58, 22.65], [1.68, 2.91, 22.65], [2.59, 1.5, 23.14], [-2.59, 4.49, 24.74], [2.59, 1.49, 24.89], [2.59, 1.5, 26.65], [-1.66, 2.98, 27.05], [0.83, 1.56, 27.05], [0.81, 4.43, 27.05], [-0.0, 2.99, 27.96], [-0.0, 0.01, 43.36], [-0.83, 1.46, 42.46], [-0.93, 4.48, 42.46], [1.74, 3.05, 42.47], [0.9, 1.54, 41.11], [3.4, 0.02, 41.11], [3.46, 2.95, 41.11], [1.71, 3.03, 39.79], [-0.84, 1.49, 39.79], [-0.89, 4.47, 39.79], [-0.01, 3.0, 38.52], [-0.0, 0.01, 38.52], [0.88, 4.45, 37.23], [0.81, 1.49, 37.23], [-1.72, 3.03, 37.23], [4.27, 1.5, 35.9], [1.74, 2.96, 35.9], [1.75, 0.03, 35.9], [0.81, 1.49, 34.57], [-1.72, 3.03, 34.57], [0.88, 4.46, 34.57], [2.58, 4.49, 33.31], [-0.0, 2.99, 33.28], [-0.83, 1.49, 32.01], [-0.9, 4.46, 32.02], [1.71, 3.03, 32.01], [0.9, 1.5, 30.69], [3.42, 0.03, 30.69], [3.44, 2.95, 30.69], [1.64, 3.02, 29.32], [-0.8, 1.55, 29.32], [-0.85, 4.4, 29.32], [2.58, 4.49, 28.37]], "relaxed_positions_A": [[2.59, 4.49, 7.3], [2.6, 1.5, 7.04], [2.59, 1.5, 8.77], [3.5, 2.91, 9.35], [0.91, 1.58, 9.34], [3.36, 0.01, 9.35], [-0.0, 2.99, 9.83], [5.18, 0.0, 11.57], [0.0, 2.99, 11.57], [0.0, 2.99, 13.31], [1.82, 0.0, 13.79], [-0.91, 1.58, 13.79], [1.68, 2.91, 13.79], [2.59, 1.5, 14.26], [0.0, 0.0, 16.0], [2.59, 1.5, 16.0], [2.59, 1.5, 17.74], [-1.68, 2.91, 18.22], [0.91, 1.58, 18.22], [3.36, 0.0, 18.22], [0.0, 2.99, 18.7], [0.0, 0.0, 20.44], [0.0, 2.99, 20.44], [0.0, 2.99, 22.18], [1.82, 0.0, 22.65], [-0.91, 1.58, 22.65], [1.68, 2.91, 22.65], [2.59, 1.5, 23.15], [-2.59, 4.49, 24.79], [2.59, 1.5, 24.9], [2.59, 1.5, 26.66], [-1.66, 2.99, 27.05], [0.83, 1.56, 27.05], [0.82, 4.43, 27.05], [-0.0, 2.99, 27.98], [-0.0, -0.0, 43.38], [-0.83, 1.45, 42.48], [-0.93, 4.47, 42.48], [1.75, 3.04, 42.48], [0.9, 1.53, 41.12], [3.4, 0.01, 41.12], [3.46, 2.94, 41.12], [1.72, 3.02, 39.81], [-0.84, 1.48, 39.81], [-0.89, 4.46, 39.81], [-0.01, 2.99, 38.53], [0.0, -0.01, 38.53], [0.89, 4.44, 37.25], [0.82, 1.48, 37.25], [-1.72, 3.02, 37.25], [4.27, 1.49, 35.92], [1.74, 2.94, 35.92], [1.75, 0.02, 35.92], [0.82, 1.48, 34.58], [-1.72, 3.02, 34.58], [0.89, 4.45, 34.58], [2.61, 4.47, 33.31], [-0.01, 3.0, 33.33], [-0.81, 1.48, 32.02], [-0.89, 4.45, 32.01], [1.71, 3.04, 32.02], [0.92, 1.51, 30.7], [3.42, 0.04, 30.71], [3.44, 2.94, 30.7], [1.63, 3.02, 29.33], [-0.8, 1.56, 29.33], [-0.84, 4.4, 29.33], [2.59, 4.49, 28.38]], "largest_force_eV_per_A": 0.034}, "run_times": ["structure search with the learned potential PET-MAD and D3 (68 atoms): 174 s on 16 vCPUs (AMD EPYC).", "r²SCAN+rVV10 potentials and edges of a bulk crystal in our DFT code (14 atoms): 6 s on 16 vCPUs (AMD EPYC).", "HSE06 band edges of a bulk crystal in our DFT code (14 atoms): 11 s on 16 vCPUs (AMD EPYC).", "r²SCAN+rVV10 relaxation of a slab in our DFT code, 3 runs (33 to 68 atoms): 133 to 652 s each on 16 vCPUs (AMD EPYC, Intel Xeon).", "r²SCAN+rVV10 single point of a slab in our DFT code, 3 runs (33 to 68 atoms): 92 to 659 s each on 16 vCPUs (AMD EPYC).", "r²SCAN+rVV10 relaxation of a slab in our DFT code, 2 runs (35 atoms): 26 to 73 s each on 16 vCPUs (AMD EPYC).", "r²SCAN+rVV10 single point of a slab in our DFT code, 2 runs (35 atoms): 28 to 44 s each on 16 vCPUs (AMD EPYC)."]}